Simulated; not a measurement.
{"series": "Adsorption of single atoms on bare α-MoO₃(010)", "what_changes": "the element", "about": "These values are gathered from the members' own records, and the series may have further members that aren't given here. A pair of members is compared in the methods that have both. The methods disagree on it if two put it in opposite orders, each by more than any stated margin, and it's otherwise too close to tell if one is within that margin. Signs are counted likewise. A percentage is null where the mean size is within the margin. Agreement between methods doesn't show that they're right.", "quantities": [{"quantity": "adsorption energy, in eV", "methods_and_checks": ["Plane-wave PAW DFT, with one adsorbate in a periodic slab's cell. A learned potential proposed the poses, r²SCAN+rVV10 relaxed the best, and the other functionals took its lowest structure, which they relaxed again on metals and left as it was elsewhere, so another form may be lower in them. Each value is for the lowest structure found in which the adsorbate stays whole, counted from the clean slab and the free adsorbate, and is negative for binding. A member that reacted in every start, or in effect in its lowest structure, is missing. Reactions weren't searched for and no barrier was calculated, so a member with no remark on a lower product may be only metastable too. Members can also differ in their cell, as each one's coverage shows, and unlike surfaces in their slab's thickness and in how fully they're ended."], "members": [{"member": "H", "note": "0.8 per nm²; H bonded to the surface's O at 0.97 Å, reaching below the outermost atoms; its class is unchecked against measurements", "r²SCAN+rVV10": -3.0, "rev-vdW-DF2": -2.99, "RPBE-D3": -2.8, "HSE06-D3": -3.01, "ωB97M-V": -2.84}, {"member": "N", "note": "0.8 per nm²; N bonded to the surface's Mo at 1.98 Å, with 1 Mo–O bond of the slab opened; the search also met a lower product of a reaction, at -2.78 eV in r²SCAN+rVV10; its class is unchecked against measurements", "r²SCAN+rVV10": -2.14, "rev-vdW-DF2": -2.51, "RPBE-D3": -2.24, "HSE06-D3": -2.16, "ωB97M-V": -1.94}, {"member": "O", "note": "0.8 per nm²; O bonded to the surface's Mo at 1.89 Å; its class is unchecked against measurements", "r²SCAN+rVV10": -2.08, "rev-vdW-DF2": -2.39, "RPBE-D3": -1.91, "HSE06-D3": -1.78, "ωB97M-V": -1.77}, {"member": "F", "note": "0.8 per nm²; F bonded to the surface's Mo at 1.98 Å, reaching below the outermost atoms; its class is unchecked against measurements", "r²SCAN+rVV10": -0.88, "rev-vdW-DF2": -0.99, "RPBE-D3": -0.6, "HSE06-D3": -0.37, "ωB97M-V": -0.42}, {"member": "Cl", "note": "0.8 per nm²; no bond to the surface; its class is unchecked against measurements", "r²SCAN+rVV10": -0.22, "rev-vdW-DF2": -0.2, "RPBE-D3": -0.14, "HSE06-D3": -0.14, "ωB97M-V": -0.08}], "agreement": {"margin": 0.05, "all methods": {"on_each_member's_sign": {"agree": 5, "disagree": 0}, "on_each_pair's_order": {"agree": 10, "disagree": 0}}, "rev-vdW-DF2 against r²SCAN+rVV10": {"on_each_member's_sign": {"agree": 5, "disagree": 0}, "on_each_pair's_order": {"agree": 10, "disagree": 0}, "mean_difference": -0.152, "mean_absolute_difference_as_percent_of_the_mean_size": 9.9, "mean_absolute_difference_in_changes_between_members_as_percent_of_their_mean_size": 16.1}, "RPBE-D3 against r²SCAN+rVV10": {"on_each_member's_sign": {"agree": 5, "disagree": 0}, "on_each_pair's_order": {"agree": 10, "disagree": 0}, "mean_difference": 0.126, "mean_absolute_difference_as_percent_of_the_mean_size": 10.0, "mean_absolute_difference_in_changes_between_members_as_percent_of_their_mean_size": 12.9}, "HSE06-D3 against r²SCAN+rVV10": {"on_each_member's_sign": {"agree": 5, "disagree": 0}, "on_each_pair's_order": {"agree": 10, "disagree": 0}, "mean_difference": 0.172, "mean_absolute_difference_as_percent_of_the_mean_size": 11.1, "mean_absolute_difference_in_changes_between_members_as_percent_of_their_mean_size": 20.1}, "ωB97M-V against r²SCAN+rVV10": {"on_each_member's_sign": {"agree": 5, "disagree": 0}, "on_each_pair's_order": {"agree": 10, "disagree": 0}, "mean_difference": 0.254, "mean_absolute_difference_as_percent_of_the_mean_size": 15.3, "mean_absolute_difference_in_changes_between_members_as_percent_of_their_mean_size": 11.6}}}]}